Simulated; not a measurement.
{"series": "Core-level shifts of Sr in hexagonal La₂O₃", "what_changes": "its site, its partner and the charge", "about": "These values are gathered from the members' own records, and the series may have further members that aren't given here. A pair of members is compared in the methods that have both. The methods disagree on it if two put it in opposite orders, each by more than any stated margin, and it's otherwise too close to tell if one is within that margin. Signs are counted likewise. A percentage is null where the mean size is within the margin. Agreement between methods doesn't show that they're right.", "quantities": [{"quantity": "its Sr 3d shift, against the line of Sr_La(-1) in the same crystal, in eV", "methods_and_checks": ["Each is a ΔSCF shift in VASP, with a whole core hole, on r²SCAN's structure in a cell of 120 sites, and is positive for a higher binding energy. A small v is a vacancy. This method missed its lab check: r²SCAN's shifts of hosts' atoms were a mean 56% off those measured for the same bonds at surfaces, at interfaces and in films, mostly too large at charged defects and too small at neutral ones, and its shifts of guests were 89% off. That of Si–H in silicon had the wrong sign, and no metal's line was checked."], "members": [{"member": "Al_La–Sr_La(-1)", "note": "The Sr has 7 O at 2.40 to 2.83 Å.", "r²SCAN": 0.05, "HSE06": 0.06, "PBEsol": 0.04}, {"member": "F_O–Sr_La(0)", "note": "The Sr has 6 O at 2.40 to 2.85 Å and 1 F at 2.80 Å. The site of O that holds F is of kind 1 of 2, which has 6 La at 2.73 Å in the perfect crystal.", "r²SCAN": 0.23, "HSE06": 0.24, "PBEsol": 0.22}, {"member": "Hf_La–Sr_La(-2)", "note": "The Sr has 7 O at 2.42 to 3.01 Å. The empty site of O is of kind 2 of 2, which has 4 La at 2.37 to 2.45 Å in the perfect crystal. With the hole the lowest empty level lies only 0.12 eV in r²SCAN and 0.10 eV in PBEsol above the highest filled one, at this k-point. So some charge may have fallen towards that hole, or another final state may lie close by, and this shift is less sure.", "r²SCAN": 0.1, "HSE06": 0.13, "PBEsol": 0.08}, {"member": "Hf_La–Sr_La(0)", "note": "The Sr has 7 O at 2.43 to 3.02 Å. The empty site of O is of kind 2 of 2, which has 4 La at 2.37 to 2.45 Å in the perfect crystal.", "r²SCAN": 0.33, "HSE06": 0.35, "PBEsol": 0.32}, {"member": "Si_La–Sr_La(-2)", "note": "The Sr has 7 O at 2.44 to 3.03 Å.", "r²SCAN": 0.3, "HSE06": 0.31, "PBEsol": 0.29}, {"member": "Si_La–Sr_La(0)", "note": "The Sr has 7 O at 2.41 to 2.90 Å.", "r²SCAN": 0.24, "HSE06": 0.26, "PBEsol": 0.22}, {"member": "Sr_La–H_i(0)", "note": "The Sr has 7 O at 2.35 to 2.97 Å and 1 H at 2.36 Å.", "r²SCAN": 0.11, "HSE06": 0.12, "PBEsol": 0.1}, {"member": "Sr_La–Y_La(-1)", "note": "The Sr has 7 O at 2.44 to 2.90 Å.", "r²SCAN": 0.04, "HSE06": 0.05, "PBEsol": 0.04}, {"member": "Sr_La–Zr_La(0)", "note": "The Sr has 7 O at 2.42 to 2.97 Å.", "r²SCAN": 0.27, "HSE06": 0.29, "PBEsol": 0.26}, {"member": "Sr_La–v_O(+1)", "note": "The Sr has 6 O at 2.44 to 2.68 Å. The empty site of O is of kind 2 of 2, which has 4 La at 2.37 to 2.45 Å in the perfect crystal.", "r²SCAN": 0.21, "HSE06": 0.23, "PBEsol": 0.2}, {"member": "Sr_La–v_O(-1)", "note": "The Sr has 6 O at 2.42 to 2.88 Å. The empty site of O is of kind 1 of 2, which has 6 La at 2.73 Å in the perfect crystal.", "r²SCAN": -0.38, "HSE06": -0.41, "PBEsol": -0.35}], "agreement": {"margin": 0.1, "all methods": {"on_each_member's_sign": {"agree": 7, "disagree": 0, "too_close_to_tell": 4}, "on_each_pair's_order": {"agree": 33, "disagree": 0, "too_close_to_tell": 22}}, "HSE06 against r²SCAN": {"on_each_member's_sign": {"agree": 8, "disagree": 0, "too_close_to_tell": 3}, "on_each_pair's_order": {"agree": 33, "disagree": 0, "too_close_to_tell": 22}, "mean_difference": 0.0118, "mean_absolute_difference_as_percent_of_the_mean_size": 8.4, "mean_absolute_difference_in_changes_between_members_as_percent_of_their_mean_size": 7.1}, "PBEsol against r²SCAN": {"on_each_member's_sign": {"agree": 7, "disagree": 0, "too_close_to_tell": 4}, "on_each_pair's_order": {"agree": 34, "disagree": 0, "too_close_to_tell": 21}, "mean_difference": -0.00727, "mean_absolute_difference_as_percent_of_the_mean_size": 6.2, "mean_absolute_difference_in_changes_between_members_as_percent_of_their_mean_size": 5.8}}}]}